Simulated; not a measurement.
{"material": "I-42d CdSiAs₂(101) on F-43m TaRuSb(110)", "family": "junctions of semiconductors and insulators", "design": {"substrate": "TaRuSb", "film": "CdSiAs2", "fit": 1}, "method": "One abrupt interface between two stoichiometric slabs in vacuum, at 0 K, with the film strained to the substrate. Indices are on the axes of each space group's standard setting. Each crystal was relaxed beforehand in r²SCAN+rVV10 in VASP. The learned potential PET-MAD ranked its faces and endings, and with D3 chose the arrangement, and but for magnetic metals and some other magnets set the film's thinning and inner displacements and each slab's far face, which DFT holds as they are. r²SCAN+rVV10 in our DFT code (PAW, 480 eV, dipole correction) relaxed up to 6 Å on each side of the interface, and the same atoms of each slab alone, for up to three pairs of endings. The values are those of the pair with the highest work of separation less the cost of its two cuts, which is the potential's less what the bare slabs gain in DFT. Band edges are those of the unstrained bulk crystals in HSE06, plus any spin–orbit shift from r²SCAN in VASP, lined up by the atoms' potentials in each slab's middle, and followed to the interface along any field there.", "check_against_measurements": {"summary": "The valence offsets were compared with published measurements on 103 pairs, whatever face was measured, and the conduction offsets on 40, many of them derived from measured gaps. They were 0.91 and 0.93 eV off (root mean square). Half of the valence offsets were within 0.38 eV, but 19 missed by over 1 eV, and the worst by 3.9 eV. Sorted afterwards, those with a face that is said to be made neutral by a partly filled plane, or with a warning of a field, did no better than predicting no change, and those with a gap of over 6 eV were about 1.2 eV off. The work and the dipole are unchecked. About a fifth of the library was added after this comparison: most of its magnets, ordered alloys and semimetals, every crystal of over 24 atoms, and those with Pr, Nd or a noble gas.", "properties": {"valence offset": {"bar": "missed, with a mean error in a change of 0.92 eV, against a bar of 0.35 and 1.76 for predicting no change", "least_change_taken_as_resolved": "0.95 eV"}, "conduction offset": {"bar": "missed, with a mean error in a change of 0.70 eV, against a bar of 0.35 and 1.42 for predicting no change", "least_change_taken_as_resolved": "0.95 eV"}}}, "known_limit": "Our DFT code often warns that a k-mesh, which is shifted off Γ, lacks the crystal's symmetry. For 107 bulk crystals with that warning, the HSE06 gaps were within 0.1 eV of VASP's. Its effect on the slabs is untested.", "warnings": ["Nothing tests how far the two crystals would react in time, or whether this interface could be grown. Other faces, endings or oxygen contents can give very different values."], "caution": "Some of these results are doubtful; see the notes after them.", "substrate": {"formula": "TaRuSb", "space_group": "F-43m", "lattice_lengths_A": [6.141, 6.141, 6.141], "face": "(110)", "cells_in_the_ending": 1, "outer_planes_before_relaxing": "TaRuSb, TaRuSb at 2.2 Å", "on_the_relaxed_bare_face": "each element's outermost atom lies at a depth of 0.0 Å for Sb, 0.4 Å for Ru and 0.4 Å for Ta", "hse06_gap_eV": 1.25, "r2scan_rvv10_gap_without_spin_orbit_coupling_eV": 0.86, "spin_orbit_coupling_included": true, "bare_ionisation_energy_eV": 4.77, "bare_electron_affinity_eV": 3.52}, "film": {"formula": "CdSiAs2", "space_group": "I-42d", "lattice_lengths_A": [5.9, 5.9, 10.918], "face": "(101)", "cells_in_the_ending": 2, "outer_planes_before_relaxing": "Cd, As at 0.6 Å, Cd at 1.3 Å, As₂ at 2.2 Å", "on_the_relaxed_bare_face": "each element's outermost atom lies at a depth of 0.0 Å for As, 0.4 Å for Cd and 2.0 Å for Si", "note": "The lattice lengths are the unstrained crystal's, and the bare levels the strained film's.", "hse06_gap_eV": 1.45, "r2scan_rvv10_gap_without_spin_orbit_coupling_eV": 1.13, "spin_orbit_coupling_included": true, "bare_ionisation_energy_eV": 5.27, "bare_electron_affinity_eV": 3.82}, "fit": "2 cells of CdSiAs₂(101) on 3 of TaRuSb(110), with [010] along [001], in 80.0 Å² and 179 atoms; the film is strained by +5.0% and +4.1% in the plane and −2.9% along its normal", "values": {"valence_offset_eV": -0.19, "conduction_offset_eV": 0.01, "work_of_separation_J_per_m2": 1.76, "shortest_distance_across_A": 2.45, "interface_dipole_eV": 0.31, "alignment": "between types I and II, as the two conduction edges are nearly level"}, "standard_errors": {}, "definitions": {"valence_offset_eV": "The film's valence edge less the substrate's.", "conduction_offset_eV": "The film's conduction edge less the substrate's.", "work_of_separation_J_per_m2": "The energy to part the interface into two relaxed slabs, with the film still strained.", "shortest_distance_across_A": "The shortest distance between an atom of the substrate and one of the film.", "interface_dipole_eV": "How far joining raises the film's levels against the substrate's, from where a common vacuum level puts them."}, "search": ["the learned potential PET-MAD, with D3's dispersion, relaxed 32 placings, and has a work of separation of 1.87 J/m² for this one", "TaRuSb ends, before relaxing and in one cell of its face, in TaRuSb, TaRuSb at 2.2 Å", "CdSiAs₂(101) is made neutral by a partly filled outer plane, and ends, before relaxing and in 2 cells of its face, in Cd, As at 0.6 Å, Cd at 1.3 Å, As₂ at 2.2 Å"], "other_endings": [], "bonding": "shortest distance across 2.45 Å (As–Ru, the film's atom first); contacts within 1.17 times their covalent radii and 0.7 Å of both atoms' shortest: As–Ru 3.8 per nm² at 2.45–2.56 Å, Si–Ru 1.3 per nm² at 2.48 Å, As–Ta 6.3 per nm² at 2.58–2.93 Å, Cd–Ru 1.3 per nm² at 2.75 Å, Cd–Sb 2.5 per nm² at 2.85–2.88 Å, Si–Ta 1.3 per nm² at 2.88 Å, Cd–Ta 1.3 per nm² at 2.94 Å", "structure": {"cell_A": [[0.0, 6.141, 0.0], [-13.026, 0.0, 0.0], [0.0, 0.0, 61.44]], "symbols": "Ta Ru Sb Ta Ru Sb Ta Ru Sb Ta Ru Sb Ta Ru Sb Ta Ru Sb Ta Ru Sb Ta Ru Sb Ta Ru Sb Ta Ru Sb Ta Ru Sb Ta Ru Sb Ta Ru Sb Ta Ru Sb Ta Ru Sb Ta Ru Sb Ta Ru Sb Ta Ru Sb Ta Ru Sb Ta Ru Sb Ta Ru Sb Ta Ru Sb Ta Ru Sb Ta Ru Sb Ta Ru Sb Ta Ru Sb Ta Ru Sb Ta Ru Sb Ta Ru Sb Ta Ru Sb Ta Ru Sb Ta Ru Sb Ta Ru Sb Cd As Cd As As Si Si As As Si Si As As Cd Cd As As Cd Cd As As Si Si As As Si Si As As Cd Cd As As Cd Cd As As Si Si As As Si Si As As Cd Cd As As Cd Cd As As Si Si As As Si Si As As Cd Cd As As Cd Cd As As Si Si As As Si Si As As Cd As Cd", "substrate_atoms": 99, "positions_from_the_learned_potential_A": [[-8.68, 6.14, 6.97], [-6.51, 4.65, 6.97], [-8.68, 2.97, 6.66], [-6.51, 3.09, 8.94], [-8.68, 1.5, 9.01], [-6.51, 0.02, 9.06], [-8.68, 6.13, 11.2], [-6.51, 4.61, 11.19], [-8.68, 3.07, 11.15], [-6.51, 3.07, 13.34], [-8.68, 1.54, 13.34], [-6.51, 0.0, 13.34], [-8.68, 0.0, 15.51], [-6.51, 4.61, 15.51], [-8.68, 3.07, 15.51], [-6.51, 3.07, 17.68], [-8.68, 1.54, 17.68], [-6.51, 0.0, 17.68], [-8.68, 0.0, 19.85], [-6.51, 4.61, 19.85], [-8.68, 3.07, 19.85], [-6.51, 3.07, 22.02], [-8.68, 1.54, 22.02], [-6.51, 0.0, 22.02], [-8.67, 6.12, 24.16], [-6.49, 4.6, 24.17], [-8.67, 3.07, 24.18], [-6.49, 3.05, 26.38], [-8.67, 1.46, 26.27], [-6.47, 6.12, 26.34], [-8.68, 0.0, 28.43], [-6.53, 4.55, 28.44], [-8.74, 3.01, 28.37], [-4.34, 6.14, 6.97], [-2.17, 4.65, 6.97], [-4.34, 2.97, 6.66], [-2.17, 3.09, 8.94], [-4.34, 1.5, 9.01], [-2.17, 0.02, 9.06], [-4.34, 6.13, 11.2], [-2.17, 4.61, 11.19], [-4.34, 3.07, 11.15], [-2.17, 3.07, 13.34], [-4.34, 1.54, 13.34], [-2.17, 0.0, 13.34], [-4.34, 0.0, 15.51], [-2.17, 4.61, 15.51], [-4.34, 3.07, 15.51], [-2.17, 3.07, 17.68], [-4.34, 1.54, 17.68], [-2.17, 0.0, 17.68], [-4.34, 0.0, 19.85], [-2.17, 4.61, 19.85], [-4.34, 3.07, 19.85], [-2.17, 3.07, 22.02], [-4.34, 1.54, 22.02], [-2.17, 0.0, 22.02], [-4.34, 0.0, 24.2], [-2.19, 4.62, 24.19], [-4.34, 3.05, 24.21], [-2.2, 3.11, 26.4], [-4.33, 1.55, 26.43], [-2.18, 0.03, 26.35], [-4.33, 0.06, 28.61], [-2.17, 4.74, 28.52], [-4.3, 3.12, 28.66], [-13.02, 6.14, 6.97], [-10.85, 4.65, 6.97], [-13.02, 2.97, 6.66], [-10.85, 3.09, 8.94], [-0.0, 1.5, 9.01], [-10.85, 0.02, 9.06], [-13.02, 6.13, 11.2], [-10.86, 4.61, 11.19], [-13.03, 3.07, 11.15], [-10.86, 3.07, 13.34], [0.0, 1.54, 13.34], [-10.86, 0.0, 13.34], [-13.03, 0.0, 15.51], [-10.86, 4.61, 15.51], [-13.03, 3.07, 15.51], [-10.86, 3.07, 17.68], [-13.03, 1.54, 17.68], [-10.86, 0.0, 17.68], [-13.03, 0.0, 19.85], [-10.86, 4.61, 19.85], [-13.03, 3.07, 19.85], [-10.86, 3.07, 22.02], [-13.03, 1.54, 22.02], [-10.86, 0.0, 22.02], [-0.02, 0.0, 24.17], [-10.86, 4.59, 24.15], [-0.03, 3.08, 24.18], [-10.87, 3.07, 26.3], [-0.02, 1.54, 26.32], [-10.87, 0.02, 26.26], [-13.01, 0.06, 28.5], [-10.86, 4.64, 28.32], [-0.03, 3.12, 28.45], [-6.77, 4.59, 54.31], [-5.29, 2.62, 54.78], [-3.55, 4.21, 53.52], [-1.21, 2.98, 53.27], [-8.06, 0.32, 53.2], [-12.66, 4.37, 52.21], [-6.07, 1.66, 52.78], [-4.07, 0.33, 52.16], [-10.53, 3.45, 52.41], [-2.11, 1.55, 51.56], [-8.63, 4.75, 51.56], [-0.16, 0.17, 51.06], [-6.78, 3.2, 51.05], [-11.04, 1.7, 50.37], [-4.68, 4.66, 50.27], [-2.7, 2.9, 49.67], [-9.21, 6.01, 49.64], [-0.77, 4.66, 49.02], [-7.28, 1.59, 49.02], [-11.67, 3.19, 48.21], [-5.15, 0.12, 48.21], [-9.79, 4.68, 47.76], [-3.28, 1.61, 47.76], [-1.28, 0.37, 47.15], [-7.79, 3.44, 47.15], [-12.31, 1.62, 46.53], [-5.8, 4.69, 46.53], [-10.44, 0.12, 46.07], [-3.93, 3.19, 46.07], [-8.31, 1.59, 45.27], [-1.8, 4.66, 45.27], [-12.84, 2.93, 44.62], [-6.33, 6.0, 44.62], [-10.85, 4.66, 43.98], [-4.34, 1.59, 43.98], [-8.72, 3.19, 43.17], [-2.21, 0.12, 43.17], [-6.85, 4.68, 42.71], [-0.34, 1.61, 42.71], [-11.36, 0.37, 42.1], [-4.85, 3.44, 42.1], [-9.37, 1.62, 41.49], [-2.86, 4.69, 41.49], [-7.5, 0.12, 41.03], [-0.98, 3.19, 41.03], [-5.37, 1.59, 40.22], [-11.88, 4.66, 40.22], [-9.9, 2.93, 39.58], [-3.39, 6.0, 39.58], [-7.91, 4.66, 38.94], [-1.39, 1.59, 38.94], [-5.78, 3.19, 38.13], [-12.29, 0.12, 38.13], [-3.9, 4.68, 37.67], [-10.42, 1.61, 37.67], [-8.42, 0.37, 37.06], [-1.91, 3.44, 37.06], [-6.43, 1.62, 36.45], [-12.94, 4.69, 36.45], [-4.55, 0.12, 35.99], [-11.06, 3.19, 35.99], [-2.43, 1.59, 35.18], [-8.94, 4.66, 35.18], [-6.96, 2.98, 34.63], [-0.56, 5.99, 34.52], [-4.89, 4.47, 33.93], [-11.48, 1.47, 34.03], [-2.89, 2.99, 32.88], [-9.33, 0.18, 33.19], [-1.1, 4.61, 32.61], [-7.5, 1.73, 32.73], [-5.59, 0.36, 32.25], [-11.99, 3.63, 32.44], [-3.69, 1.41, 31.06], [-10.11, 4.83, 31.39], [-1.79, 5.97, 30.71], [-6.54, 0.29, 30.0], [-12.9, 1.78, 30.93], [-10.76, 0.41, 29.99], [-7.72, 3.61, 30.96]], "relaxed_positions_A": [[-8.68, 6.14, 6.97], [-6.51, 4.65, 6.97], [-8.68, 2.97, 6.66], [-6.51, 3.09, 8.94], [-8.68, 1.5, 9.01], [-6.51, 0.02, 9.06], [-8.68, 6.13, 11.2], [-6.51, 4.61, 11.19], [-8.68, 3.07, 11.15], [-6.51, 3.07, 13.34], [-8.68, 1.54, 13.34], [-6.51, 0.0, 13.34], [-8.68, 0.0, 15.51], [-6.51, 4.61, 15.51], [-8.68, 3.07, 15.51], [-6.51, 3.07, 17.68], [-8.68, 1.54, 17.68], [-6.51, 0.0, 17.68], [-8.68, 0.0, 19.85], [-6.51, 4.61, 19.85], [-8.68, 3.07, 19.85], [-6.51, 3.07, 22.02], [-8.68, 1.54, 22.02], [-6.51, 0.0, 22.02], [-8.68, 6.13, 24.18], [-6.49, 4.61, 24.18], [-8.67, 3.07, 24.19], [-6.5, 3.07, 26.37], [-8.68, 1.49, 26.32], [-6.49, 6.14, 26.34], [-8.66, 0.11, 28.53], [-6.51, 4.6, 28.46], [-8.71, 3.05, 28.46], [-4.34, 6.14, 6.97], [-2.17, 4.65, 6.97], [-4.34, 2.97, 6.66], [-2.17, 3.09, 8.94], [-4.34, 1.5, 9.01], [-2.17, 0.02, 9.06], [-4.34, 6.13, 11.2], [-2.17, 4.61, 11.19], [-4.34, 3.07, 11.15], [-2.17, 3.07, 13.34], [-4.34, 1.54, 13.34], [-2.17, 0.0, 13.34], [-4.34, 0.0, 15.51], [-2.17, 4.61, 15.51], [-4.34, 3.07, 15.51], [-2.17, 3.07, 17.68], [-4.34, 1.54, 17.68], [-2.17, 0.0, 17.68], [-4.34, 0.0, 19.85], [-2.17, 4.61, 19.85], [-4.34, 3.07, 19.85], [-2.17, 3.07, 22.02], [-4.34, 1.54, 22.02], [-2.17, 0.0, 22.02], [-4.34, 0.02, 24.2], [-2.17, 4.62, 24.2], [-4.33, 3.07, 24.2], [-2.18, 3.14, 26.41], [-4.33, 1.57, 26.42], [-2.16, 0.06, 26.33], [-4.3, 0.14, 28.6], [-2.17, 4.81, 28.53], [-4.28, 3.2, 28.6], [-13.02, 6.14, 6.97], [-10.85, 4.65, 6.97], [-13.02, 2.97, 6.66], [-10.85, 3.09, 8.94], [-0.0, 1.5, 9.01], [-10.85, 0.02, 9.06], [-13.02, 6.13, 11.2], [-10.86, 4.61, 11.19], [-13.03, 3.07, 11.15], [-10.86, 3.07, 13.34], [0.0, 1.54, 13.34], [-10.86, 0.0, 13.34], [-13.03, 0.0, 15.51], [-10.86, 4.61, 15.51], [-13.03, 3.07, 15.51], [-10.86, 3.07, 17.68], [-13.03, 1.54, 17.68], [-10.86, 0.0, 17.68], [-13.03, 0.0, 19.85], [-10.86, 4.61, 19.85], [-13.03, 3.07, 19.85], [-10.86, 3.07, 22.02], [-13.03, 1.54, 22.02], [-10.86, 0.0, 22.02], [0.0, 0.01, 24.19], [-10.85, 4.6, 24.19], [-0.01, 3.09, 24.19], [-10.84, 3.09, 26.38], [0.01, 1.56, 26.36], [-10.86, 0.0, 26.33], [-13.05, 0.19, 28.53], [-10.78, 4.72, 28.57], [-0.0, 3.23, 28.46], [-6.93, 4.47, 54.28], [-5.45, 2.5, 54.76], [-3.71, 4.09, 53.49], [-1.37, 2.86, 53.25], [-8.22, 0.2, 53.18], [-12.82, 4.25, 52.18], [-6.23, 1.54, 52.75], [-4.23, 0.21, 52.14], [-10.69, 3.33, 52.39], [-2.27, 1.43, 51.53], [-8.79, 4.63, 51.53], [-0.32, 0.04, 51.03], [-6.94, 3.08, 51.02], [-11.2, 1.58, 50.35], [-4.84, 4.54, 50.24], [-2.86, 2.78, 49.65], [-9.37, 5.89, 49.61], [-0.93, 4.54, 49.0], [-7.44, 1.47, 49.0], [-11.83, 3.07, 48.19], [-5.31, 0.0, 48.19], [-9.95, 4.56, 47.73], [-3.44, 1.49, 47.73], [-1.44, 0.25, 47.12], [-7.95, 3.32, 47.12], [-12.48, 1.49, 46.5], [-5.96, 4.56, 46.5], [-10.6, -0.0, 46.05], [-4.09, 3.07, 46.05], [-8.47, 1.47, 45.24], [-1.96, 4.54, 45.24], [-13.01, 2.81, 44.6], [-6.49, 5.88, 44.6], [-11.01, 4.54, 43.95], [-4.5, 1.47, 43.95], [-8.88, 3.07, 43.14], [-2.37, 0.0, 43.14], [-7.01, 4.56, 42.69], [-0.5, 1.49, 42.69], [-11.52, 0.25, 42.08], [-5.01, 3.32, 42.08], [-9.53, 1.49, 41.46], [-3.02, 4.56, 41.46], [-7.66, -0.0, 41.0], [-1.14, 3.07, 41.0], [-5.53, 1.47, 40.2], [-12.04, 4.54, 40.2], [-10.06, 2.81, 39.56], [-3.55, 5.88, 39.56], [-8.07, 4.54, 38.91], [-1.55, 1.47, 38.91], [-5.94, 3.07, 38.1], [-12.45, 0.0, 38.1], [-4.07, 4.56, 37.65], [-10.58, 1.49, 37.65], [-8.58, 0.25, 37.04], [-2.07, 3.32, 37.04], [-6.59, 1.49, 36.42], [-13.1, 4.56, 36.42], [-4.71, -0.0, 35.96], [-11.22, 3.07, 35.96], [-2.59, 1.47, 35.16], [-9.1, 4.54, 35.16], [-7.16, 2.83, 34.62], [-0.66, 5.93, 34.53], [-5.07, 4.35, 33.94], [-11.45, 1.26, 33.94], [-3.03, 2.96, 32.91], [-9.37, -0.14, 32.93], [-1.23, 4.57, 32.65], [-7.61, 1.61, 32.67], [-5.64, 0.29, 32.3], [-12.12, 3.59, 32.46], [-3.77, 1.42, 31.12], [-10.6, 4.85, 31.03], [-1.92, 5.94, 30.74], [-6.46, 0.35, 30.0], [-13.24, 1.85, 30.95], [-10.88, 0.73, 29.95], [-7.14, 3.39, 30.85]], "largest_force_eV_per_A": 0.072}, "notes_on_the_results": {"warnings": ["Alone, the slab of TaRuSb has states deep in its gap, as a face that isn't fully reconstructed does. Its bare levels, the dipole and the work may therefore be far from a real surface's, and so may the line-up where the crystals hardly bond.", "CdSiAs₂'s bare levels, and so the dipole, are those of its partly filled plane, and may be far from a real surface's. So may the line-up, where the crystals hardly bond.", "The joined cell has rearranged, moving an atom of As in CdSiAs₂ by 4.0 Å, and another search could end elsewhere.", "The crystals have begun to react or mix, and the values include that. These atoms have lost at least half of their shortest bonds to their own crystal, and are bonded to the other: 1 As of CdSiAs₂ (from Si to Ru).", "Alone, the slab of CdSiAs₂ has rearranged, moving an atom of Cd by 1.3 Å. Its bare levels are that slab's, and the work is measured against it."]}, "run_times": ["structure search with the learned potential PET-MAD and D3 (179 atoms): 391 s on 16 vCPUs (AMD EPYC).", "r²SCAN+rVV10 potentials and edges of a bulk crystal in our DFT code, 2 runs (3 to 8 atoms): 5 to 9 s each on 16 vCPUs (AMD EPYC, Intel Xeon).", "HSE06 band edges of a bulk crystal in our DFT code, 2 runs (3 to 8 atoms): 8 to 12 s each on 16 vCPUs (AMD EPYC).", "r²SCAN+rVV10 relaxation of a slab in our DFT code, 3 runs (80 to 179 atoms): 313 to 3,102 s each on 16 vCPUs (Intel Xeon).", "r²SCAN+rVV10 single point of a slab in our DFT code, 3 runs (80 to 179 atoms): 134 to 599 s each on 16 vCPUs (Intel Xeon)."]}